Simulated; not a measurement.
{"material": "I4/mmm ZrH₂(101) on Pa-3 FeS₂(100)", "family": "metals on semiconductors and insulators", "design": {"substrate": "FeS2", "film": "ZrH2", "fit": 1}, "method": "One abrupt interface between two stoichiometric slabs in vacuum, at 0 K, with the film strained to the substrate. Indices are on the axes of each space group's standard setting. Each crystal was relaxed beforehand in r²SCAN+rVV10 in VASP. The learned potential PET-MAD ranked its faces and endings, and with D3 chose the arrangement, and but for magnetic metals and some other magnets set the film's thinning and inner displacements and each slab's far face, which DFT holds as they are. r²SCAN+rVV10 in our DFT code (PAW, 480 eV, dipole correction) relaxed up to 6 Å on each side of the interface, and the same atoms of each slab alone, for up to three pairs of endings. The values are those of the pair with the highest work of separation less the cost of its two cuts, which is the potential's less what the bare slabs gain in DFT. Band edges are those of the unstrained bulk crystals in HSE06, plus any spin–orbit shift from r²SCAN in VASP, lined up by the atoms' potentials in each slab's middle, and followed to the interface along any field there.", "check_against_measurements": {"summary": "The barriers were compared with published measurements on 249 pairs, whatever face was measured and with a pair's two barriers related by its measured gap, and were 0.45 eV off for electrons and 0.53 for holes (root mean square), with the largest misses on wide gaps. Their differences between two substrates under one metal beat predicting none, though for electrons only narrowly without the gaps of over 5 eV, but those between two metals on one substrate didn't: they were 0.44 eV off against 0.38, though 70% of those measured at 0.2 eV or more had the right sign. The works were compared with those of 62 pairs, mostly from liquid drops on ceramics or glass and then raised by 28% (the median by which the solid metals' calculated surface energies exceed their liquids' measured surface tensions), and were 0.76 J/m² too high on average, most of all on nitrides, SiC and diamond, and their differences were worse than predicting none (1.04 against 0.54 J/m²). The dipole is unchecked. Where two metals' barriers were calculated to differ by 0.65 eV or more, the measured difference was typically a third of that, so a ranking of metals is the calculation's, and may not hold in real contacts. The 25 electron barriers that were calculated at 0.6 eV or less, with 1.5 eV or more for holes, were 0.5 eV too low on average. About a fifth of the library was added after this comparison: most of its magnets, ordered alloys and semimetals, every crystal of over 24 atoms, and those with Pr, Nd or a noble gas. Eleven electron barriers with those metals, seven of them Cr's, were then 0.77 eV off, or 0.43 without Cr on BN, which was 2.2 eV too low. Three more were stopped unfinished.", "properties": {"electron barrier": {"bar": "missed, with an error in a change of substrate of 0.63 eV, against a bar of 0.40 and 1.31 for predicting no change", "least_change_taken_as_resolved": "0.65 eV"}, "hole barrier": {"bar": "missed, with an error in a change of substrate of 0.80 eV, against a bar of 0.40 and 1.71 for predicting no change", "least_change_taken_as_resolved": "0.8 eV"}}, "failed": {"a barrier's change between two metals on one substrate": "an error of 0.44 eV, against a bar of 0.40 and 0.38 for predicting no change", "work of separation": "an error in a change of 1.04 J/m², against a bar of 0.45 and 0.54 for predicting no change"}}, "known_limit": "Against measurements of liquid metals on crystals with a gap, this method's works of separation did worse than predicting no change. They are those of ideal, clean faces, and can be many times the measured ones, above all on diamond, SiC and nitrides.", "warnings": ["Nothing tests how far the two crystals would react in time, or whether this interface could be grown. Other faces, endings or oxygen contents can give very different values."], "substrate": {"formula": "FeS2", "space_group": "Pa-3", "lattice_lengths_A": [5.389, 5.389, 5.389], "face": "(100)", "cells_in_the_ending": 1, "outer_planes_before_relaxing": "S₂, Fe₂ at 0.6 Å, S₂ at 1.2 Å, S₂ at 2.7 Å", "on_the_relaxed_bare_face": "each element's outermost atom lies at a depth of 0.0 Å for S and 0.7 Å for Fe", "hse06_gap_eV": 2.24, "r2scan_rvv10_gap_without_spin_orbit_coupling_eV": 0.92, "spin_orbit_coupling_included": false, "bare_ionisation_energy_eV": 6.45, "bare_electron_affinity_eV": 4.21}, "film": {"formula": "ZrH2", "space_group": "I4/mmm", "lattice_lengths_A": [3.508, 3.508, 4.443], "face": "(101)", "cells_in_the_ending": 1, "outer_planes_before_relaxing": "H, Zr at 0.7 Å, H at 1.4 Å, H at 2.8 Å", "on_the_relaxed_bare_face": "each element's outermost atom lies at a depth of 0.0 Å for H and 0.9 Å for Zr", "note": "The lattice lengths are the unstrained crystal's, and the bare levels the strained film's.", "bare_work_function_eV": 3.88}, "fit": "6 cells of ZrH₂(101) on 2 of FeS₂(100), with [10-1] along [010], in 58.1 Å² and 180 atoms; the film is strained by +2.4% and −4.8% in the plane and +0.9% along its normal", "values": {"electron_barrier_eV": 0.46, "hole_barrier_eV": 1.78, "work_of_separation_J_per_m2": 1.6, "shortest_distance_across_A": 1.73, "interface_dipole_eV": -0.78}, "standard_errors": {}, "definitions": {"electron_barrier_eV": "The substrate's conduction edge less the Fermi level.", "hole_barrier_eV": "The Fermi level less the substrate's valence edge.", "work_of_separation_J_per_m2": "The energy to part the interface into two relaxed slabs, with the film still strained.", "shortest_distance_across_A": "The shortest distance between an atom of the substrate and one of the film.", "interface_dipole_eV": "How far joining raises the film's levels against the substrate's, from where a common vacuum level puts them."}, "search": ["the learned potential PET-MAD, with D3's dispersion, relaxed 32 placings, and has a work of separation of 1.68 J/m² for this one", "FeS₂ ends, before relaxing and in one cell of its face, in S₂, Fe₂ at 0.6 Å, S₂ at 1.2 Å, S₂ at 2.7 Å", "ZrH₂ ends, before relaxing and in one cell of its face, in H, Zr at 0.7 Å, H at 1.4 Å, H at 2.8 Å"], "other_endings": [], "bonding": "shortest distance across 1.73 Å (H–Fe, the film's atom first); contacts within 1.17 times their covalent radii and 0.7 Å of both atoms' shortest: H–Fe 1.7 per nm² at 1.73 Å, Zr–S 12.1 per nm² at 2.52–2.92 Å, Zr–Fe 5.2 per nm² at 2.66–3.10 Å", "structure": {"cell_A": [[5.389, 0.0, 0.0], [0.0, 10.778, 0.0], [0.0, 0.0, 48.0]], "symbols": "S S Fe Fe S S S S Fe Fe S S S S Fe Fe S S S S Fe Fe S S S S Fe Fe S S S S Fe Fe S S S S Fe Fe S S S S Fe Fe S S S S Fe Fe S S S S Fe Fe S S S S Fe Fe S S S S Fe Fe S S S S Fe Fe S S S S Fe Fe S S S S Fe Fe S S S S Fe Fe S S S S Fe Fe S S S S Fe Fe S S H Zr H H Zr H H Zr H H Zr H H Zr H H Zr H H Zr H H Zr H H Zr H H Zr H H Zr H H Zr H H Zr H H Zr H H Zr H H Zr H H Zr H H Zr H H Zr H H Zr H H Zr H H Zr H H Zr H H Zr H", "substrate_atoms": 108, "positions_from_the_learned_potential_A": [[3.34, 4.75, 6.85], [4.74, 2.06, 6.85], [5.34, 0.07, 7.57], [2.74, 2.76, 7.57], [2.06, 0.66, 7.98], [0.63, 3.36, 7.98], [3.32, 3.32, 9.52], [4.77, 0.63, 9.52], [5.38, 2.69, 10.13], [2.7, 10.77, 10.13], [2.07, 2.06, 10.74], [0.63, 4.76, 10.74], [3.31, 4.77, 12.19], [4.77, 2.08, 12.19], [0.0, 0.0, 12.81], [2.69, 2.69, 12.81], [2.08, 0.62, 13.43], [0.62, 3.31, 13.43], [3.31, 3.31, 14.88], [4.77, 0.62, 14.88], [0.0, 2.69, 15.5], [2.69, 0.0, 15.5], [2.08, 2.08, 16.12], [0.62, 4.77, 16.12], [3.31, 4.77, 17.58], [4.77, 2.08, 17.58], [0.0, 0.0, 18.2], [2.69, 2.69, 18.2], [2.08, 0.62, 18.82], [0.62, 3.31, 18.82], [3.31, 3.31, 20.27], [4.77, 0.62, 20.27], [0.0, 2.69, 20.89], [2.69, 0.0, 20.89], [2.08, 2.08, 21.51], [0.62, 4.77, 21.51], [3.31, 4.77, 22.97], [4.77, 2.08, 22.97], [0.0, 0.0, 23.59], [2.69, 2.69, 23.59], [2.08, 0.62, 24.21], [0.62, 3.31, 24.21], [3.32, 3.32, 25.63], [4.78, 0.61, 25.65], [0.0, 2.69, 26.24], [2.71, 0.0, 26.27], [2.08, 2.07, 26.84], [0.61, 4.77, 26.86], [3.31, 4.72, 28.34], [4.72, 2.04, 28.34], [0.06, 0.05, 28.89], [2.66, 2.7, 28.83], [2.03, 0.8, 29.49], [0.65, 3.35, 29.42], [3.34, 10.14, 6.85], [4.74, 7.45, 6.85], [5.34, 5.45, 7.57], [2.74, 8.15, 7.57], [2.06, 6.05, 7.98], [0.63, 8.75, 7.98], [3.32, 8.71, 9.52], [4.77, 6.02, 9.52], [5.38, 8.08, 10.13], [2.7, 5.38, 10.13], [2.07, 7.45, 10.74], [0.63, 10.15, 10.74], [3.31, 10.16, 12.19], [4.77, 7.46, 12.19], [0.0, 5.39, 12.81], [2.69, 8.08, 12.81], [2.08, 6.01, 13.43], [0.62, 8.7, 13.43], [3.31, 8.7, 14.88], [4.77, 6.01, 14.88], [0.0, 8.08, 15.5], [2.69, 5.39, 15.5], [2.08, 7.46, 16.12], [0.62, 10.16, 16.12], [3.31, 10.16, 17.58], [4.77, 7.46, 17.58], [0.0, 5.39, 18.2], [2.69, 8.08, 18.2], [2.08, 6.01, 18.82], [0.62, 8.7, 18.82], [3.31, 8.7, 20.27], [4.77, 6.01, 20.27], [0.0, 8.08, 20.89], [2.69, 5.39, 20.89], [2.08, 7.46, 21.51], [0.62, 10.16, 21.51], [3.31, 10.16, 22.97], [4.77, 7.46, 22.97], [0.0, 5.39, 23.59], [2.69, 8.08, 23.59], [2.08, 6.01, 24.21], [0.62, 8.7, 24.21], [3.31, 8.71, 25.67], [4.76, 6.02, 25.65], [0.01, 8.1, 26.3], [2.68, 5.4, 26.27], [2.05, 7.48, 26.93], [0.64, 10.16, 26.9], [3.41, 10.13, 28.43], [4.65, 7.35, 28.36], [5.35, 5.31, 28.88], [2.7, 8.08, 28.96], [1.97, 6.06, 29.56], [0.91, 9.06, 29.89], [2.44, 3.68, 41.15], [4.31, 3.67, 40.26], [0.85, 3.68, 39.59], [4.54, 3.68, 38.23], [1.08, 3.68, 37.45], [3.0, 3.68, 36.75], [1.25, 3.66, 35.39], [3.17, 3.65, 34.71], [5.06, 3.66, 33.93], [3.25, 3.65, 32.61], [2.46, 1.82, 31.8], [1.65, 3.68, 31.56], [5.14, 5.48, 41.15], [1.61, 5.47, 40.26], [3.55, 5.47, 39.59], [1.85, 5.48, 38.23], [3.77, 5.48, 37.45], [0.3, 5.48, 36.75], [3.94, 5.45, 35.4], [0.44, 5.47, 34.7], [2.35, 5.48, 34.06], [0.43, 5.42, 32.55], [5.1, 3.65, 31.79], [4.14, 5.27, 31.05], [2.44, 7.27, 41.15], [4.31, 7.27, 40.26], [0.85, 7.27, 39.59], [4.54, 7.27, 38.23], [1.08, 7.27, 37.45], [3.0, 7.27, 36.75], [1.26, 7.26, 35.4], [3.2, 7.26, 34.71], [5.08, 7.26, 34.0], [3.41, 7.22, 32.46], [2.38, 5.47, 32.04], [1.36, 7.22, 31.82], [5.14, 9.07, 41.15], [1.61, 9.06, 40.26], [3.55, 9.07, 39.59], [1.85, 9.07, 38.23], [3.77, 9.07, 37.45], [0.3, 9.07, 36.75], [3.96, 9.07, 35.4], [0.47, 9.05, 34.69], [2.37, 9.05, 34.01], [0.47, 9.07, 32.66], [4.95, 7.18, 30.88], [4.11, 9.05, 31.12], [2.44, 0.09, 41.15], [4.31, 0.08, 40.26], [0.85, 0.08, 39.59], [4.54, 0.09, 38.23], [1.08, 0.09, 37.45], [3.0, 0.09, 36.75], [1.27, 0.09, 35.39], [3.19, 0.08, 34.69], [5.08, 0.08, 33.92], [3.33, 0.04, 32.59], [2.36, 8.94, 31.97], [1.64, 0.02, 31.95], [5.14, 1.88, 41.15], [1.61, 1.88, 40.26], [3.55, 1.88, 39.59], [1.85, 1.88, 38.23], [3.77, 1.88, 37.45], [0.3, 1.88, 36.75], [3.96, 1.87, 35.39], [0.48, 1.87, 34.67], [2.37, 1.86, 33.92], [0.54, 1.84, 32.55], [5.14, 10.73, 31.73], [4.33, 1.81, 31.15]], "relaxed_positions_A": [[3.34, 4.75, 6.85], [4.74, 2.06, 6.85], [5.34, 0.07, 7.57], [2.74, 2.76, 7.57], [2.06, 0.66, 7.98], [0.63, 3.36, 7.98], [3.32, 3.32, 9.52], [4.77, 0.63, 9.52], [5.38, 2.69, 10.13], [2.7, 10.77, 10.13], [2.07, 2.06, 10.74], [0.63, 4.76, 10.74], [3.31, 4.77, 12.19], [4.77, 2.08, 12.19], [0.0, 0.0, 12.81], [2.69, 2.69, 12.81], [2.08, 0.62, 13.43], [0.62, 3.31, 13.43], [3.31, 3.31, 14.88], [4.77, 0.62, 14.88], [0.0, 2.69, 15.5], [2.69, 0.0, 15.5], [2.08, 2.08, 16.12], [0.62, 4.77, 16.12], [3.31, 4.77, 17.58], [4.77, 2.08, 17.58], [0.0, 0.0, 18.2], [2.69, 2.69, 18.2], [2.08, 0.62, 18.82], [0.62, 3.31, 18.82], [3.31, 3.31, 20.27], [4.77, 0.62, 20.27], [0.0, 2.69, 20.89], [2.69, 0.0, 20.89], [2.08, 2.08, 21.51], [0.62, 4.77, 21.51], [3.31, 4.77, 22.97], [4.77, 2.08, 22.97], [0.0, 0.0, 23.59], [2.69, 2.69, 23.59], [2.08, 0.62, 24.21], [0.62, 3.31, 24.21], [3.31, 3.32, 25.64], [4.78, 0.62, 25.64], [-0.01, 2.69, 26.25], [2.71, -0.01, 26.28], [2.07, 2.08, 26.87], [0.61, 4.77, 26.88], [3.32, 4.74, 28.36], [4.73, 2.06, 28.32], [0.03, 0.07, 28.94], [2.66, 2.71, 28.9], [2.02, 0.75, 29.48], [0.62, 3.34, 29.46], [3.34, 10.14, 6.85], [4.74, 7.45, 6.85], [5.34, 5.45, 7.57], [2.74, 8.15, 7.57], [2.06, 6.05, 7.98], [0.63, 8.75, 7.98], [3.32, 8.71, 9.52], [4.77, 6.02, 9.52], [5.38, 8.08, 10.13], [2.7, 5.38, 10.13], [2.07, 7.45, 10.74], [0.63, 10.15, 10.74], [3.31, 10.16, 12.19], [4.77, 7.46, 12.19], [0.0, 5.39, 12.81], [2.69, 8.08, 12.81], [2.08, 6.01, 13.43], [0.62, 8.7, 13.43], [3.31, 8.7, 14.88], [4.77, 6.01, 14.88], [0.0, 8.08, 15.5], [2.69, 5.39, 15.5], [2.08, 7.46, 16.12], [0.62, 10.16, 16.12], [3.31, 10.16, 17.58], [4.77, 7.46, 17.58], [0.0, 5.39, 18.2], [2.69, 8.08, 18.2], [2.08, 6.01, 18.82], [0.62, 8.7, 18.82], [3.31, 8.7, 20.27], [4.77, 6.01, 20.27], [0.0, 8.08, 20.89], [2.69, 5.39, 20.89], [2.08, 7.46, 21.51], [0.62, 10.16, 21.51], [3.31, 10.16, 22.97], [4.77, 7.46, 22.97], [0.0, 5.39, 23.59], [2.69, 8.08, 23.59], [2.08, 6.01, 24.21], [0.62, 8.7, 24.21], [3.32, 8.71, 25.68], [4.76, 6.02, 25.65], [0.01, 8.08, 26.32], [2.69, 5.39, 26.28], [2.07, 7.47, 26.92], [0.64, 10.15, 26.89], [3.41, 10.16, 28.4], [4.68, 7.34, 28.42], [5.39, 5.34, 28.93], [2.73, 8.06, 29.02], [2.0, 6.04, 29.5], [0.76, 8.99, 29.83], [2.1, 3.6, 41.08], [3.96, 3.6, 40.19], [0.51, 3.6, 39.51], [4.2, 3.6, 38.16], [0.73, 3.6, 37.38], [2.65, 3.6, 36.68], [0.92, 3.61, 35.32], [2.86, 3.59, 34.63], [4.75, 3.59, 33.85], [2.98, 3.58, 32.58], [2.17, 1.8, 31.77], [1.36, 3.64, 31.58], [4.79, 5.4, 41.08], [1.27, 5.4, 40.19], [3.2, 5.4, 39.51], [1.5, 5.4, 38.16], [3.43, 5.4, 37.38], [-0.05, 5.4, 36.68], [3.6, 5.39, 35.34], [0.11, 5.41, 34.56], [2.03, 5.4, 33.99], [0.17, 5.44, 32.48], [4.83, 3.6, 31.71], [3.98, 5.36, 31.04], [2.1, 7.2, 41.08], [3.96, 7.19, 40.19], [0.51, 7.19, 39.51], [4.2, 7.2, 38.16], [0.73, 7.2, 37.38], [2.65, 7.2, 36.68], [0.92, 7.2, 35.31], [2.88, 7.19, 34.62], [4.75, 7.19, 33.8], [3.09, 7.18, 32.51], [2.16, 5.38, 31.95], [1.31, 7.15, 31.64], [4.79, 8.99, 41.08], [1.27, 8.99, 40.19], [3.2, 8.99, 39.51], [1.5, 8.99, 38.16], [3.43, 8.99, 37.38], [-0.05, 8.99, 36.68], [3.62, 9.0, 35.34], [0.12, 8.99, 34.56], [2.04, 9.0, 33.96], [0.16, 8.92, 32.51], [4.8, 7.22, 31.33], [3.5, 8.57, 30.49], [2.1, 0.01, 41.08], [3.96, 0.01, 40.19], [0.51, 0.01, 39.51], [4.2, 0.01, 38.16], [0.73, 0.01, 37.38], [2.65, 0.01, 36.68], [0.94, 0.0, 35.31], [2.89, 0.02, 34.62], [4.78, 0.03, 33.83], [3.07, 0.0, 32.51], [2.17, 8.94, 31.95], [1.33, -0.02, 31.93], [4.79, 1.81, 41.08], [1.27, 1.8, 40.19], [3.2, 1.8, 39.51], [1.5, 1.81, 38.16], [3.43, 1.81, 37.38], [-0.05, 1.81, 36.68], [3.64, 1.81, 35.33], [0.17, 1.8, 34.59], [2.05, 1.79, 33.88], [0.22, 1.77, 32.48], [4.88, 10.69, 31.54], [4.04, 1.79, 31.09]], "largest_force_eV_per_A": 0.078}, "run_times": ["structure search with the learned potential PET-MAD and D3 (180 atoms): 557 s on 16 vCPUs (AMD EPYC).", "r²SCAN+rVV10 potentials and edges of a bulk crystal in our DFT code (12 atoms): 13 s on 16 vCPUs (AMD EPYC).", "HSE06 band edges of a bulk crystal in our DFT code (12 atoms): 9 s on 16 vCPUs (AMD EPYC).", "r²SCAN+rVV10 relaxation of a slab in our DFT code, 3 runs (72 to 180 atoms): 71 to 1,386 s each on 16 vCPUs (Intel Xeon).", "r²SCAN+rVV10 single point of a slab in our DFT code, 3 runs (72 to 180 atoms): 25 to 367 s each on 16 vCPUs (AMD EPYC, Intel Xeon)."]}